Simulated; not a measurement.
{"reaction": "MoO2(acac)2 + CH3OH → MoO(CH3O)(acac)2(OH)", "what": "Addition in the gas: the H–CH3O bond of CH3OH adds across Mo=O, with CH3O going to Mo.", "abbreviations": {"acac": "acetylacetonate, C5H7O2"}, "about": "One reaction of two uncharged molecules in the gas. The first is a precursor for atomic layer or chemical vapour deposition, a fragment of one or the product of its earlier exchanges, and the other a co-reactant, etchant, by-product or radical that it may meet. Such reactions run where doses overlap, and are only analogues of those on a surface. The reaction was listed by rule, so the same pair may react faster in another way, and its molecules may never have been made. Each is taken as a monomer, though some, such as BH3 and many of Al's, dimerise. Formulas show which atoms are joined, and no multiple bonds.", "method": {"program": "PySCF 2.15.1, in Gaussian basis sets with density fitting. Elements beyond Kr have scalar-relativistic core potentials, and lighter ones no relativity.", "search": "The learned potential OrbMol-v2 searched each molecule's shapes, conformers and spins. It sought the path from random guesses with the bonds half made, and by drawing the free molecules together, and followed each saddle down on both sides. Isomers of one complex are taken to interconvert freely.", "structures": "The lowest few forms of each molecule and the lowest path's saddles were relaxed in ωB97X-D3(BJ), in def2-TZVP with def2-SVP on C and H. So were that path's intermediates, and the reactants' complex and the deepest one where the potential binds them by over 34 kJ/mol, in one whole spin. That functional also gave the harmonic vibrations (by finite differences), the dipoles, the Mayer bond orders and the Hirshfeld charges, whose free atoms are spherical, spin-restricted Hartree–Fock ones. A structure that is marked as repeated is ωB97X-V's instead, as are its vibrations.", "energies": "Single points on those structures in def2-TZVPD, with no counterpoise correction. ωB97M-V is the main method, and each molecule has the spin that is lowest in it. Open shells are unrestricted, and so is a singlet saddle, pair's complex or molecule with a partly filled d shell, where ωB97X-D3(BJ) finds that lower. Those states were tested for stability only in that functional, from which the others start. The d⁰ molecules of Cr, Ru and Os were tested too, unless a doubt says otherwise, but are taken as open shells only where all four functionals prefer that by 8 kJ/mol or more, since exact exchange favours it. Other singlet molecules are restricted and untested. r²SCAN has no exact exchange, and usually puts barriers too low. Spin–orbit coupling is left out, but for the levels of free O, OH and halogen atoms, which are from separate first-order PBE0 runs in our DFT code.", "thermal_terms": "Ideal gases at 1 bar, of rigid rotors with unscaled harmonic vibrations, each in one conformer. The entropy of modes under about 100 cm⁻¹ is damped by Grimme's formula. All the methods share these terms.", "rates": "Transition-state theory from the free reactants over each saddle, with Eckart's tunnelling. That is in series with their meeting, as hard spheres 5 Å across, and with the products' parting, by detailed balance with such a meeting (or for a single product, with its falling apart at kT/h). They're forward rates, in the limit of high pressure, with any complex in a steady state. An error of 10 kJ/mol changes one eightfold at 300 °C. The shared entropies' error can be tenfold too, and isn't in the spread."}, "known_errors": ["Against measurements on small molecules, ωB97M-V missed three of our five marks. Its reaction enthalpies are off by 7 kJ/mol on average (8%) in 27 cases with no transition metal, which passed, and by 20 (24%) in 14 with one, which missed. Its 16 rates of abstraction are off threefold on average, which passed. Its 12 other rates are off twentyfold, and their changes between like cases by 106%, which missed. The worst are its only two of transition metals: Ti(NMe2)4 with NH3 is ten million times too slow, for no known reason, and Fe(CO)4 with H2, which changes spin, 20,000 times too fast. Its 20 activation energies are off by 7 kJ/mol (42%), which missed. In that order CCSD(T), which lacks that Ti case, is off by 6%, 16%, elevenfold, eightfold and 21%. Four more cases have no calculated rate. Nearly all the rates are of silanes and germanes, and none is of Mo, W, Ru, Rh or Ir, nor of an exchange between centres, a silylation, an addition to an oxo or a transfer of O.", "In 47 random cases with a rate, most of them small, a separate search from other random starts gave one over ten times higher in 1 (2%), by 300,000 times, and over ten times lower in 2.", "DFT refines only the potential's lowest saddle for a stage, unless that fails. "], "molecules": {"MoO2(acac)2": {"spin": "singlet", "charges_e": ["Mo +0.93"], "dipole_D": 7.13, "symmetry_number": 2}, "CH3OH": {"spin": "singlet", "reacting_bonds": ["H–O 0.96 Å, order 0.98"], "dipole_D": 1.78, "symmetry_number": 1}, "MoO(CH3O)(acac)2(OH)": {"repeated": "So it was repeated in ωB97X-V, which gave any structure and vibrations here. ", "spin": "singlet", "reacting_bonds": ["Mo–O 1.84 Å, order 1.05", "H–O 1.01 Å, order 0.85"], "charges_e": ["Mo +0.98"], "dipole_D": 5.29, "symmetry_number": 1}}, "the_parted_bond_in_the_product": "H–O 3.73 Å, order 0.00", "reaction_enthalpy_at_298_K_kJ_mol": {"ωB97M-V": 14.4, "PW6B95-D3(BJ)": 11.7, "PBE0-D3(BJ)": 4.8, "r²SCAN-D4": -5.9, "range": "20.3 kJ/mol, 221% of their mean size", "signs": "differ"}, "of_which_zero_point_kJ_mol": -0.2, "reaction_entropy_at_298_K_J_mol_K": -161.9, "ωB97M-V_reaction_free_energy_at_1_bar_kJ_mol": {"100 °C": 75.5, "200 °C": 92.5, "300 °C": 109.3, "400 °C": 126.1}, "paths": [{"whole_spin": "singlet", "tries": 184, "path": "The lowest found. A lower one may exist.", "stages": [{"saddle_between": "the reactants' complex and the product, by descents on the potential, whose saddle is like this one", "imaginary_mode_cm-1": "1320i", "enthalpy_over_the_free_reactants_at_298_K_kJ_mol": {"ωB97M-V": 94.1, "PW6B95-D3(BJ)": 95.4, "PBE0-D3(BJ)": 89.5, "r²SCAN-D4": 65.3, "range": "30.1 kJ/mol, 35% of their mean size", "signs": "agree"}, "of_which_zero_point_kJ_mol": -4.1, "entropy_at_298_K_J_mol_K": -178.6, "parting": ["H–O 1.23 Å, order 0.44"], "forming": ["Mo–O 2.17 Å, order 0.65", "H–O 1.18 Å, order 0.51"], "charge_on_the_first_reactants_atoms_e": 0.04, "structure_Å": "Mo 0.00 0.00 0.00; C 1.40 -1.47 -3.87; H 1.12 -0.51 -4.32; H 1.12 -2.29 -4.55; H 2.49 -1.47 -3.73; C 0.73 -1.60 -2.53; O 1.07 -0.72 -1.67; C -0.15 -2.64 -2.25; H -0.39 -3.37 -3.02; C -0.50 -2.90 -0.91; C -1.14 -4.20 -0.51; H -0.51 -4.69 0.24; H -2.11 -3.98 -0.04; H -1.28 -4.87 -1.37; O -0.26 -2.10 0.05; C 2.09 3.32 -2.03; H 1.71 3.04 -3.03; H 1.45 4.13 -1.65; H 3.12 3.69 -2.11; C 1.97 2.13 -1.11; O 0.79 1.66 -1.02; C 3.10 1.65 -0.44; H 4.06 2.15 -0.62; C 3.06 0.57 0.45; C 4.31 0.10 1.15; H 4.47 -0.96 0.90; H 4.15 0.16 2.24; H 5.19 0.69 0.87; O 1.99 -0.05 0.75; O -1.38 0.22 -0.90; O -0.56 -0.37 1.66; C -1.26 2.77 0.77; H -1.34 3.54 1.56; H -0.91 3.25 -0.16; H -2.26 2.34 0.58; O -0.34 1.79 1.18; H -0.65 0.80 1.84"}], "lowest_complexes_found": [{"what": "the reactants' complex", "enthalpy_over_the_free_reactants_at_298_K_kJ_mol": {"ωB97M-V": -33.7, "PW6B95-D3(BJ)": -31.7, "PBE0-D3(BJ)": -33.7, "r²SCAN-D4": -34.8, "range": "3.1 kJ/mol, 9% of their mean size", "signs": "agree"}, "entropy_at_298_K_J_mol_K": -148.4, "parting": ["H–O 0.97 Å, order 0.96"], "forming": ["Mo–O 4.07 Å, order 0.00", "H–O 1.96 Å, order 0.04"], "charge_on_the_first_reactants_atoms_e": 0.06}]}], "rates": {"°C": [100, 200, 300, 400], "log10_rate_constant_cm3_per_molecule_and_s": {"ωB97M-V": [-28.4, -25.7, -23.9, -22.6], "PW6B95-D3(BJ)": [-28.6, -25.8, -24.0, -22.7], "PBE0-D3(BJ)": [-27.7, -25.2, -23.5, -22.2], "r²SCAN-D4": [-24.4, -22.5, -21.3, -20.3], "range": [4.2, 3.3, 2.7, 2.4]}, "ωB97M-V_log10_chance_per_collision": [-19.0, -16.4, -14.6, -13.3], "ωB97M-V_limited_at_300_°C_by": "a saddle", "ωB97M-V_tunnelling_factor_at_the_highest_saddle": [3.8, 2.1, 1.7, 1.4]}, "doubts": ["A single product has to lose its energy in collisions, so at a reactor's low pressure the rate can be far lower, or the product may fall apart in another way.", "Some of these results are doubtful; see the notes after them."], "notes_on_the_results": {"doubts": ["On the potential the singlet saddle's descent towards the products stops in a strained form, about 36 kJ/mol over them. The way between the two wasn't sought, so the barrier may be higher."]}, "run_times": ["search over shapes, conformers and spins, with the learned potential OrbMol-v2, 2 runs (31 to 37 atoms): 189 to 266 s each on 16 vCPUs (AMD EPYC, Intel Xeon).", "ωB97X-D3(BJ) relaxations and vibrations, and single points in four functionals, in PySCF, 2 runs (31 to 37 atoms): 3,719 to 9,725 s each on 32 vCPUs (AMD EPYC, Intel Xeon).", "search over shapes, conformers and spins, with the learned potential OrbMol-v2 (6 atoms): 12 s on 4 vCPUs (AMD EPYC).", "ωB97X-D3(BJ) relaxations and vibrations, and single points in four functionals, in PySCF (6 atoms): 31 s on 4 vCPUs (AMD EPYC).", "search for a reaction's path, with the learned potential OrbMol-v2, 2 runs (37 atoms): 1,434 to 1,762 s each on 16 vCPUs (AMD EPYC, Intel Xeon).", "ωB97X-D3(BJ) saddle search and vibrations, and single points in four functionals, in PySCF (37 atoms): 7,468 s on 32 vCPUs (AMD EPYC).", "ωB97X-D3(BJ) relaxation of a complex, its vibrations, and single points in four functionals, in PySCF (37 atoms): 7,703 s on 32 vCPUs (AMD EPYC).", "ωB97X-V relaxations and vibrations, and single points in four functionals, in PySCF (37 atoms): 14,379 s on 32 vCPUs (AMD EPYC)."]}